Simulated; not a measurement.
{"series": "The ideal strength of L1₀ TiAl in tension along [0 0 1], by pressure", "what_changes": "the hydrostatic pressure", "about": "These values are gathered from the members' own records, and the series may have further members that aren't given here. A pair of members is compared in the methods that have both. The methods disagree on it if two put it in opposite orders, each by more than any stated margin, and it's otherwise too close to tell if one is within that margin. Signs are counted likewise. A percentage is null where the mean size is within the margin. Agreement between methods doesn't show that they're right.", "quantities": [{"quantity": "the peak stress, in GPa", "methods_and_checks": [{"for": ["-2 GPa", "4 GPa", "8 GPa"], "about": "The ideal strength is the first peak of the true stress against the engineering strain, along a path that keeps the cell's periodicity and the symmetry that the load leaves. It is an upper bound for a crystal with no defects, and real ones usually fail far below it. Each functional followed its own path in VASP 6.6.1 (a patched build). Values of this sort haven't been checked against measurements."}, {"for": ["0 GPa"], "about": "The ideal strength is the first peak of the true stress against the engineering strain, along a path that keeps the cell's periodicity and the symmetry that the load leaves. It is an upper bound for a crystal with no defects, and real ones usually fail far below it. Each functional followed its own path in VASP 6.6.1 (a patched build). On the cases calculated so far, the main method missed its check against published measurements, most of them taken from abstracts or at second hand: the limit in tension should be at least the strength of the best whiskers, nanowires and sheets, and was 2.4 times that at the median of 31 axes. But it was over 10% below in 5, mostly fcc metals along [1 1 0], whose measurements are themselves doubtful. Over all, the order was right in 84% of the pairs whose measurements differ by over 30%."}], "members": [{"member": "-2 GPa", "note": "In r²SCAN the path becomes unstable at about 4.0% strain and 5.08 GPa, which is 18% of its highest stress, by a soft phonon at q = (1, 0, 0.5). Beyond that the crystal would leave this path. It may fail there, or turn into a less symmetric form that carries more, which wasn't followed.", "r2SCAN": 28.7, "PBEsol": 27.6, "RPBE": 24.3}, {"member": "0 GPa", "note": "In r²SCAN the path becomes unstable at about 3.7% strain and 4.83 GPa, which is 16% of its highest stress, by a soft phonon at q = (1, 0, 0.5). Beyond that the crystal would leave this path. It may fail there, or turn into a less symmetric form that carries more, which wasn't followed. If held to the path, it is stable again at a strain of 12.5%.", "r2SCAN": 31.0, "PBEsol": 29.8, "RPBE": 26.5}, {"member": "4 GPa", "note": "In r²SCAN the path becomes unstable at about 3.4% strain and 4.67 GPa, which is 13% of its highest stress, by a soft phonon at q = (1, 0, 0.5). Beyond that the crystal would leave this path. It may fail there, or turn into a less symmetric form that carries more, which wasn't followed. If held to the path, it is stable again at a strain of 12.5%.", "r2SCAN": 35.4, "PBEsol": 34.2, "RPBE": 30.9}, {"member": "8 GPa", "note": "In r²SCAN the path becomes unstable at about 3.2% strain and 4.55 GPa, which is 11% of its highest stress, by a soft phonon at q = (1, 0, 0.5). Beyond that the crystal would leave this path. It may fail there, or turn into a less symmetric form that carries more, which wasn't followed. If held to the path, it is stable again at a strain of 12.5%.", "r2SCAN": 39.8, "PBEsol": 38.4, "RPBE": 35.1}], "agreement": {"margin": 0.2, "all methods": {"on_each_member's_sign": {"agree": 4, "disagree": 0}, "on_each_pair's_order": {"agree": 6, "disagree": 0}}, "PBEsol against r2SCAN": {"on_each_member's_sign": {"agree": 4, "disagree": 0}, "on_each_pair's_order": {"agree": 6, "disagree": 0}, "mean_difference": -1.22, "mean_absolute_difference_as_percent_of_the_mean_size": 3.6, "mean_absolute_difference_in_changes_between_members_as_percent_of_their_mean_size": 2.4}, "RPBE against r2SCAN": {"on_each_member's_sign": {"agree": 4, "disagree": 0}, "on_each_pair's_order": {"agree": 6, "disagree": 0}, "mean_difference": -4.52, "mean_absolute_difference_as_percent_of_the_mean_size": 13.4, "mean_absolute_difference_in_changes_between_members_as_percent_of_their_mean_size": 2.4}}}, {"quantity": "the strain at the peak, in per cent", "methods_and_checks": [{"for": ["-2 GPa", "4 GPa", "8 GPa"], "about": "The ideal strength is the first peak of the true stress against the engineering strain, along a path that keeps the cell's periodicity and the symmetry that the load leaves. It is an upper bound for a crystal with no defects, and real ones usually fail far below it. Each functional followed its own path in VASP 6.6.1 (a patched build). Values of this sort haven't been checked against measurements."}, {"for": ["0 GPa"], "about": "The ideal strength is the first peak of the true stress against the engineering strain, along a path that keeps the cell's periodicity and the symmetry that the load leaves. It is an upper bound for a crystal with no defects, and real ones usually fail far below it. Each functional followed its own path in VASP 6.6.1 (a patched build). On the cases calculated so far, the main method missed its check against published measurements, most of them taken from abstracts or at second hand: the limit in tension should be at least the strength of the best whiskers, nanowires and sheets, and was 2.4 times that at the median of 31 axes. But it was over 10% below in 5, mostly fcc metals along [1 1 0], whose measurements are themselves doubtful. Over all, the order was right in 84% of the pairs whose measurements differ by over 30%."}], "members": [{"member": "-2 GPa", "note": "In r²SCAN the path becomes unstable at about 4.0% strain and 5.08 GPa, which is 18% of its highest stress, by a soft phonon at q = (1, 0, 0.5). Beyond that the crystal would leave this path. It may fail there, or turn into a less symmetric form that carries more, which wasn't followed.", "r2SCAN": 35.0, "PBEsol": 35.0, "RPBE": 35.0}, {"member": "0 GPa", "note": "In r²SCAN the path becomes unstable at about 3.7% strain and 4.83 GPa, which is 16% of its highest stress, by a soft phonon at q = (1, 0, 0.5). Beyond that the crystal would leave this path. It may fail there, or turn into a less symmetric form that carries more, which wasn't followed. If held to the path, it is stable again at a strain of 12.5%.", "r2SCAN": 37.5, "PBEsol": 37.5, "RPBE": 35.0}, {"member": "4 GPa", "note": "In r²SCAN the path becomes unstable at about 3.4% strain and 4.67 GPa, which is 13% of its highest stress, by a soft phonon at q = (1, 0, 0.5). Beyond that the crystal would leave this path. It may fail there, or turn into a less symmetric form that carries more, which wasn't followed. If held to the path, it is stable again at a strain of 12.5%.", "r2SCAN": 40.0, "PBEsol": 37.5, "RPBE": 37.5}, {"member": "8 GPa", "note": "In r²SCAN the path becomes unstable at about 3.2% strain and 4.55 GPa, which is 11% of its highest stress, by a soft phonon at q = (1, 0, 0.5). Beyond that the crystal would leave this path. It may fail there, or turn into a less symmetric form that carries more, which wasn't followed. If held to the path, it is stable again at a strain of 12.5%.", "r2SCAN": 40.0, "PBEsol": 40.0, "RPBE": 40.0}], "agreement": {"margin": 2.0, "all methods": {"on_each_member's_sign": {"agree": 4, "disagree": 0}, "on_each_pair's_order": {"agree": 3, "disagree": 0, "too_close_to_tell": 3}}, "PBEsol against r2SCAN": {"on_each_member's_sign": {"agree": 4, "disagree": 0}, "on_each_pair's_order": {"agree": 4, "disagree": 0, "too_close_to_tell": 2}, "mean_difference": -0.625, "mean_absolute_difference_as_percent_of_the_mean_size": 1.6, "mean_absolute_difference_in_changes_between_members_as_percent_of_their_mean_size": 42.9}, "RPBE against r2SCAN": {"on_each_member's_sign": {"agree": 4, "disagree": 0}, "on_each_pair's_order": {"agree": 4, "disagree": 0, "too_close_to_tell": 2}, "mean_difference": -1.25, "mean_absolute_difference_as_percent_of_the_mean_size": 3.3, "mean_absolute_difference_in_changes_between_members_as_percent_of_their_mean_size": 57.1}}}]}